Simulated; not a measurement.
{"title": "Ag dissolved in Ti₂AlN", "series": ["Ag in conducting nitrides, between the sites", "Ag in conducting nitrides, on a metal's site", "Ag in conducting nitrides, on a non-metal's site", "Guests in Ti₂AlN, between the sites", "Guests in Ti₂AlN, on the Al site", "Guests in Ti₂AlN, on the N site", "Guests in Ti₂AlN, on the Ti site"], "method": "Plane-wave PAW DFT in our DFT code, in a neutral periodic cell of the ideal crystal, of fixed size, at 0 K, with no zero-point energy or spin–orbit coupling. The learned potential PET-OMat-S 1.0 proposed starting structures, and gives none of the values. r²SCAN relaxed them with quicker settings: a 2×2×2 k-mesh, a smearing of 0.2 eV, coarser grids, larger cores for a host's late metals, and plane waves that fade out around 390 eV. r²SCAN's energies are single points at those structures, on a 6×6×5 mesh (interpolated from a coarser one) with that cutoff at 510 eV and a search for lower electronic and magnetic states, and are extrapolated from a smearing of 0.1 eV to none. PBEsol, RPBE and optB86b-vdW gave single points on the coarse mesh, with spin only where r²SCAN has moments and with those structures stretched to each one's own lattice, and take r²SCAN's correction for the mesh.", "definitions": "A solution energy is that of putting one guest atom in the crystal, and is positive where that costs energy. The guest comes from face-centred cubic Ag. A removed host atom joins its own pure element (hexagonal close-packed Ti; face-centred cubic Al; N₂ gas), so energies for different sites aren't for one equilibrium. A relaxation volume is by how much the defect would swell the crystal at a fixed shape (which the bulk modulus also assumes), from the cell's pressure. The strain energy is roughly what that swelling would take off the solution energy, and hasn't been taken off.", "known_errors": "These solution energies haven't been checked against measurements. In tests, a final mesh 1.6 times as dense moved 9 solution energies by 0.03 eV on average (0.9% of their size, and 0.06 eV at most). Cells of twice the size moved 15 solution energies by 0.05 eV on average (1.4% of their size, and 0.19 eV at most). VASP in our DFT code's place moved 9 solution energies by 0.01 eV on average (0.3% of their size, and 0.03 eV at most).", "host": {"name": "Ti₂AlN", "structure": "layered MAX phase", "space_group": "P6_3/mmc (194)", "r²SCAN lattice constants, Å": [2.977, 2.977, 13.621], "r²SCAN bulk modulus, GPa": 167, "supercell": "128 sites, at least 11.91 Å from their images", "formation energy, eV per atom": {"r²SCAN": -1.3, "PBEsol": -1.29, "RPBE": -1.07, "optB86b-vdW": -1.28}, "r²SCAN mean Bader charges, e": {"Ti": 1.36, "Al": -0.84, "N": -1.88}}, "sites": {"on the Ti site": {"solution energy, eV": {"against pure Ti": {"r²SCAN": 3.39, "PBEsol": 3.36, "RPBE": 3.13, "optB86b-vdW": 3.29}}, "agreement": "r²SCAN, PBEsol, RPBE and optB86b-vdW put it from 3.13 to 3.39 eV, a spread of 8% of r²SCAN's value.", "in r²SCAN": {"guest's nearest atoms' distances, Å": {"Al": [2.54, 2.54, 2.54], "N": [2.58, 2.58, 2.58], "Ti": [3.03, 3.03, 3.03, 3.03, 3.03, 3.03]}, "guest's Bader charge, e": -1.04, "guest's Bader volume, Å³": 21.5, "guest's moment, μB": 0.0, "relaxation volume, Å³": 5.3, "those distances in the perfect crystal, Å": {"N": [2.08, 2.08, 2.08]}, "guest's distance from the site, Å": 0.63, "largest move of a host atom, Å": 0.2, "strain energy of the fixed cell, eV": 0.01, "atoms around the guest (x y z from it, Å)": "Al 1.65 0.95 -1.67; Al 0.00 -1.91 -1.68; Al -1.65 0.95 -1.68; N -1.55 -0.90 1.86; N 1.55 -0.90 1.86; N 0.00 1.79 1.86; Ti 2.96 -0.02 0.66; Ti 1.46 2.57 0.66; Ti -1.50 -2.55 0.66; Ti -2.96 -0.02 0.66; Ti 1.49 -2.56 0.66; Ti -1.47 2.57 0.66; Ti 1.46 0.84 2.93; Ti -0.01 -1.69 2.93; Ti -1.47 0.84 2.93"}}, "on the Al site": {"solution energy, eV": {"against pure Al": {"r²SCAN": 1.23, "PBEsol": 0.98, "RPBE": 1.06, "optB86b-vdW": 1.05}}, "agreement": "r²SCAN, PBEsol, RPBE and optB86b-vdW put it from 0.98 to 1.23 eV, a spread of 20% of r²SCAN's value.", "in r²SCAN": {"guest's nearest atoms' distances, Å": {"Ti": [2.86, 2.86, 2.87, 2.87, 2.87, 2.87], "Al": [2.94, 2.94, 2.94, 2.95, 2.95, 2.95]}, "guest's Bader charge, e": -1.48, "guest's Bader volume, Å³": 23.9, "guest's moment, μB": 0.0, "relaxation volume, Å³": 3.3, "those distances in the perfect crystal, Å": {"Ti": [2.82, 2.82, 2.82, 2.82, 2.82, 2.82], "Al": [2.98, 2.98, 2.98, 2.98, 2.98, 2.98]}, "guest's distance from the site, Å": 0.0, "largest move of a host atom, Å": 0.04, "strain energy of the fixed cell, eV": 0.0, "atoms around the guest (x y z from it, Å)": "Ti -1.49 -0.86 -2.28; Ti -1.49 -0.86 2.28; Ti 1.50 -0.86 2.28; Ti 1.51 -0.86 -2.28; Ti 0.01 1.73 -2.28; Ti 0.00 1.73 2.28; Al -1.47 -2.55 0.00; Al -2.94 0.01 0.00; Al -1.47 2.55 0.00; Al 1.47 -2.55 0.00; Al 1.48 2.55 0.00; Al 2.95 0.01 0.00"}}, "on the N site": {"solution energy, eV": {"against pure N": {"r²SCAN": 10.23, "PBEsol": 9.96, "RPBE": 9.07, "optB86b-vdW": 9.86}}, "agreement": "r²SCAN, PBEsol, RPBE and optB86b-vdW put it from 9.07 to 10.23 eV, a spread of 11% of r²SCAN's value.", "in r²SCAN": {"guest's nearest atoms' distances, Å": {"Ti": [2.27, 2.27, 2.27, 2.74, 2.74, 2.75]}, "guest's Bader charge, e": -1.4, "guest's Bader volume, Å³": 20.3, "guest's moment, μB": 0.0, "relaxation volume, Å³": 23.9, "those distances in the perfect crystal, Å": {"Ti": [2.08, 2.08, 2.08, 2.08, 2.08, 2.08]}, "guest's distance from the site, Å": 0.88, "largest move of a host atom, Å": 0.53, "strain energy of the fixed cell, eV": 0.18, "atoms around the guest (x y z from it, Å)": "Ti 1.93 1.11 -0.43; Ti -1.93 1.11 -0.44; Ti 0.00 -2.23 -0.44; Ti 0.00 1.79 2.07; Ti 1.55 -0.90 2.07; Ti -1.56 -0.90 2.07; Al 0.00 1.74 -2.54; Al 1.51 -0.87 -2.54; Al -1.51 -0.87 -2.54; N -1.52 2.61 0.89; N 1.50 -2.62 0.89; N 1.52 2.61 0.89; N 3.02 0.01 0.89; N -3.03 0.01 0.89; N -1.51 -2.63 0.89; Ti 0.00 3.42 -0.26; Ti 2.96 -1.71 -0.26; Ti -2.97 -1.71 -0.27"}}, "added, as an interstitial": {"solution energy, eV": {"r²SCAN": 2.53, "PBEsol": 2.39, "RPBE": 2.48, "optB86b-vdW": 2.41}, "agreement": "r²SCAN, PBEsol, RPBE and optB86b-vdW put it from 2.39 to 2.53 eV, a spread of 6% of r²SCAN's value.", "in r²SCAN": {"form": "The guest lies off the sites, 1.71 Å from the nearest.", "guest's nearest atoms' distances, Å": {"Al": [2.28, 2.28, 2.29], "Ti": [2.82, 2.82, 2.83, 2.83, 2.83, 2.83]}, "guest's Bader charge, e": -2.67, "guest's Bader volume, Å³": 25.9, "guest's moment, μB": 0.0, "relaxation volume, Å³": 16.2, "atoms around the guest (x y z from it, Å)": "Al -1.95 1.18 0.00; Al 0.05 -2.28 0.00; Al 1.98 1.15 0.00; Ti -1.49 -0.86 -2.24; Ti -1.49 -0.86 2.24; Ti 0.01 1.74 -2.23; Ti 1.51 -0.86 -2.23; Ti 0.01 1.74 2.24; Ti 1.51 -0.86 2.24; N 0.01 0.01 -3.40; N 0.01 0.01 3.40; Al -3.00 -1.73 0.00", "strain energy of the fixed cell, eV": 0.08}}}, "run_times": ["r²SCAN relaxation of the perfect supercell, in our DFT code (128 atoms): 70 s on 16 vCPUs (AMD EPYC).", "r²SCAN single points at the full cutoff, on the fine mesh with a search for lower electronic states, and on the coarse mesh, in our DFT code, 9 runs (128 to 129 atoms): 373 to 1,514 s each on 32 vCPUs (AMD EPYC, Intel Xeon).", "single points in PBEsol, RPBE, optB86b-vdW, in our DFT code, 5 runs (128 to 129 atoms): 147 to 1,811 s each on 8 vCPUs (AMD EPYC, Intel Xeon).", "relaxations of a reference crystal or molecule in each functional, in our DFT code, 10 runs (1 to 8 atoms): 6 to 39 s each on 8 vCPUs (AMD EPYC, Intel Xeon).", "a search for single sites' forms with the learned potential PET-OMat-S 1.0, which only proposes structures, 3 runs (128 atoms): 60 to 99 s each on 4 vCPUs (Intel Xeon).", "r²SCAN relaxations of one site, in our DFT code, 3 runs (128 atoms): 70 to 175 s each on 8 vCPUs (AMD EPYC).", "a search for forms and paths with the learned potential PET-OMat-S 1.0, which only proposes structures (129 atoms): 866 s on 8 vCPUs (AMD EPYC).", "a stretch of the search for the lowest path, which is many r²SCAN relaxations and elastic bands, in our DFT code, 6 runs (129 atoms): 1,407 to 4,297 s each on 16 vCPUs (AMD EPYC, AMD EPYC 9755, Intel Xeon).", "single points in HSE06, in our DFT code (129 atoms): 68 s on one H100."]}